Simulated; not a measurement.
{"material": "P6₃/mmc InSe(0001) on R-3m Ba₂PCl(0001)", "family": "junctions of semiconductors and insulators", "design": {"substrate": "Ba2PCl", "film": "InSe", "fit": 1}, "method": "One abrupt interface between two stoichiometric slabs in vacuum, at 0 K, with the film strained to the substrate. Indices are on the axes of each space group's standard setting. Each crystal was relaxed beforehand in r²SCAN+rVV10 in VASP. The learned potential PET-MAD ranked its faces and endings, and with D3 chose the arrangement, and but for magnetic metals and some other magnets set the film's thinning and inner displacements and each slab's far face, which DFT holds as they are. r²SCAN+rVV10 in our DFT code (PAW, 480 eV, dipole correction) relaxed up to 6 Å on each side of the interface, and the same atoms of each slab alone, for up to three pairs of endings. The values are those of the pair with the highest work of separation less the cost of its two cuts, which is the potential's less what the bare slabs gain in DFT. Band edges are those of the unstrained bulk crystals in HSE06, plus any spin–orbit shift from r²SCAN in VASP, lined up by the atoms' potentials in each slab's middle, and followed to the interface along any field there.", "check_against_measurements": {"summary": "The valence offsets were compared with published measurements on 103 pairs, whatever face was measured, and the conduction offsets on 40, many of them derived from measured gaps. They were 0.91 and 0.93 eV off (root mean square). Half of the valence offsets were within 0.38 eV, but 19 missed by over 1 eV, and the worst by 3.9 eV. Sorted afterwards, those with a face that is said to be made neutral by a partly filled plane, or with a warning of a field, did no better than predicting no change, and those with a gap of over 6 eV were about 1.2 eV off. The work and the dipole are unchecked. About a fifth of the library was added after this comparison: most of its magnets, ordered alloys and semimetals, every crystal of over 24 atoms, and those with Pr, Nd or a noble gas.", "properties": {"valence offset": {"bar": "missed, with a mean error in a change of 0.92 eV, against a bar of 0.35 and 1.76 for predicting no change", "least_change_taken_as_resolved": "0.95 eV"}, "conduction offset": {"bar": "missed, with a mean error in a change of 0.70 eV, against a bar of 0.35 and 1.42 for predicting no change", "least_change_taken_as_resolved": "0.95 eV"}}}, "known_limit": "Our DFT code often warns that a k-mesh, which is shifted off Γ, lacks the crystal's symmetry. For 107 bulk crystals with that warning, the HSE06 gaps were within 0.1 eV of VASP's. Its effect on the slabs is untested.", "warnings": ["Nothing tests how far the two crystals would react in time, or whether this interface could be grown. Other faces, endings or oxygen contents can give very different values."], "caution": "Some of these results are doubtful; see the notes after them.", "substrate": {"formula": "Ba2PCl", "space_group": "R-3m", "lattice_lengths_A": [4.645, 4.645, 22.327], "face": "(0001)", "cells_in_the_ending": 2, "outer_planes_before_relaxing": "Cl, Ba₂ at 2.0 Å", "on_the_relaxed_bare_face": "each element's outermost atom lies at a depth of 0.0 Å for Cl, 1.7 Å for Ba and 3.4 Å for P", "hse06_gap_eV": 1.82, "r2scan_rvv10_gap_without_spin_orbit_coupling_eV": 1.33, "spin_orbit_coupling_included": true, "bare_ionisation_energy_eV": 4.37, "bare_electron_affinity_eV": 2.55}, "film": {"formula": "InSe", "space_group": "P6_3/mmc", "lattice_lengths_A": [4.026, 4.026, 16.911], "face": "(0001)", "cells_in_the_ending": 1, "outer_planes_before_relaxing": "Se, In at 1.3 Å", "on_the_relaxed_bare_face": "each element's outermost atom lies at a depth of 0.0 Å for Se and 1.3 Å for In", "note": "The lattice lengths are the unstrained crystal's, and the bare levels the strained film's.", "hse06_gap_eV": 1.12, "r2scan_rvv10_gap_without_spin_orbit_coupling_eV": 0.81, "spin_orbit_coupling_included": true, "bare_ionisation_energy_eV": 5.68, "bare_electron_affinity_eV": 4.56}, "fit": "8 cells of InSe(0001) on 6 of Ba₂PCl(0001), with [11-20] along [01-10], in 112.1 Å² and 168 atoms; the film is strained by −0.1% and −0.1% in the plane and +0.2% along its normal", "values": {"valence_offset_eV": -1.03, "conduction_offset_eV": -1.72, "work_of_separation_J_per_m2": 0.15, "shortest_distance_across_A": 3.15, "interface_dipole_eV": 0.29, "alignment": "staggered (type II), with the lower conduction edge in InSe and the higher valence edge in Ba₂PCl"}, "standard_errors": {"valence_offset_eV": 0.2, "conduction_offset_eV": 0.2, "interface_dipole_eV": 0.2}, "definitions": {"valence_offset_eV": "The film's valence edge less the substrate's.", "conduction_offset_eV": "The film's conduction edge less the substrate's.", "work_of_separation_J_per_m2": "The energy to part the interface into two relaxed slabs, with the film still strained.", "shortest_distance_across_A": "The shortest distance between an atom of the substrate and one of the film.", "interface_dipole_eV": "How far joining raises the film's levels against the substrate's, from where a common vacuum level puts them.", "standard_errors": "Rough allowances for tied endings, a field in a slab, charge in r²SCAN's bands or a semimetal's gap on the k-mesh. They aren't statistical, and leave out the method's own error."}, "search": ["the learned potential PET-MAD, with D3's dispersion, relaxed 32 placings, and has a work of separation of 0.23 J/m² for this one", "Ba₂PCl(0001) is made neutral by a partly filled outer plane, and ends, before relaxing and in 2 cells of its face, in Cl, Ba₂ at 2.0 Å", "InSe ends, before relaxing and in one cell of its face, in Se, In at 1.3 Å"], "other_endings": [], "bonding": "shortest distance across 3.15 Å (Se–Cl, the film's atom first); contacts within 1.17 times their covalent radii and 0.7 Å of both atoms' shortest: none", "structure": {"cell_A": [[-6.967, 4.022, 0.0], [-6.967, -12.067, 0.0], [0.0, 0.0, 60.48]], "symbols": "Cl Ba Ba P P Ba Ba Cl Cl Ba Ba P P Ba Ba Cl Cl Ba Ba P P Ba Ba Cl Cl Ba Ba P P Ba Ba Cl Cl Ba Ba P P Ba Ba Cl Cl Ba Ba P P Ba Ba Cl Cl Ba Ba P P Ba Ba Cl Cl Ba Ba P P Ba Ba Cl Cl Ba Ba P P Ba Ba Cl Se In In Se Se In In Se Se In In Se Se In In Se Se In In Se Se In In Se Se In In Se Se In In Se Se In In Se Se In In Se Se In In Se Se In In Se Se In In Se Se In In Se Se In In Se Se In In Se Se In In Se Se In In Se Se In In Se Se In In Se Se In In Se Se In In Se Se In In Se Se In In Se", "substrate_atoms": 72, "positions_from_the_learned_potential_A": [[-6.9, -6.74, 6.95], [-6.85, -4.09, 8.67], [-2.43, -3.96, 8.82], [-9.3, -5.36, 10.38], [-4.64, -5.37, 10.5], [-9.25, -2.71, 12.1], [-7.01, -6.68, 12.13], [-11.61, -4.02, 14.2], [-6.97, -4.02, 14.2], [-4.64, -5.36, 16.23], [-6.97, -1.34, 16.23], [-6.97, -6.7, 17.92], [-9.29, -2.68, 17.92], [-6.97, -4.02, 19.6], [-11.61, -4.02, 19.6], [-9.29, -5.36, 21.64], [-4.64, -5.36, 21.64], [-9.26, -2.71, 23.85], [-4.69, -2.7, 23.78], [-4.68, -8.04, 25.47], [-6.91, -4.06, 25.46], [-4.57, -5.43, 27.25], [-9.34, -5.4, 27.2], [-9.2, -2.78, 28.61], [-4.58, -2.72, 6.95], [-4.53, -0.07, 8.67], [-0.1, 0.06, 8.82], [-6.98, -1.34, 10.38], [-2.32, -1.35, 10.5], [-6.92, 1.31, 12.1], [-4.69, -2.66, 12.13], [-9.29, 0.0, 14.2], [-4.64, 0.0, 14.2], [-2.32, -1.34, 16.23], [-4.64, 2.68, 16.23], [-4.64, -2.68, 17.92], [-6.97, 1.34, 17.92], [-4.64, 0.0, 19.6], [-9.29, 0.0, 19.6], [-6.97, -1.34, 21.64], [-2.32, -1.34, 21.64], [-6.99, 1.34, 23.8], [-2.35, 1.36, 23.74], [-2.39, -4.02, 25.45], [-4.65, -0.01, 25.37], [-2.35, -1.33, 27.13], [-7.02, -1.27, 27.2], [-7.02, 1.49, 28.5], [-2.25, 1.3, 6.95], [-9.18, -8.11, 8.67], [-4.75, -7.99, 8.82], [-4.66, 2.68, 10.38], [-6.96, -9.39, 10.5], [-11.57, -6.73, 12.1], [-2.37, 1.36, 12.13], [-13.93, -8.04, 14.2], [-9.29, -8.04, 14.2], [-6.97, -9.39, 16.23], [-9.29, -5.36, 16.23], [-9.29, -10.73, 17.92], [-11.61, -6.7, 17.92], [-9.29, -8.04, 19.6], [-13.93, -8.04, 19.6], [-11.61, -9.39, 21.64], [-6.97, -9.39, 21.64], [-11.6, -6.71, 23.8], [-6.96, -6.69, 23.79], [-7.02, -12.02, 25.39], [-9.25, -8.07, 25.39], [-6.93, -9.43, 27.18], [-11.65, -9.35, 27.13], [-11.64, -6.76, 28.63], [-6.69, -7.44, 53.53], [-9.02, -7.44, 52.26], [-9.02, -7.44, 49.46], [-6.69, -7.44, 48.19], [-9.01, -7.44, 45.05], [-6.69, -7.44, 43.78], [-6.69, -7.44, 40.99], [-9.01, -7.44, 39.72], [-6.7, -7.44, 36.58], [-9.01, -7.45, 35.32], [-9.01, -7.45, 32.49], [-6.69, -7.46, 31.14], [-3.21, -5.43, 53.53], [-5.53, -5.43, 52.26], [-5.53, -5.43, 49.46], [-3.21, -5.43, 48.19], [-5.53, -5.43, 45.05], [-3.21, -5.42, 43.78], [-3.21, -5.43, 40.99], [-5.53, -5.43, 39.72], [-3.21, -5.43, 36.58], [-5.54, -5.44, 35.34], [-5.6, -5.44, 32.54], [-3.28, -5.35, 31.31], [-10.18, -5.43, 53.53], [-5.53, -9.45, 52.26], [-5.53, -9.45, 49.46], [-10.18, -5.43, 48.19], [-5.53, -9.45, 45.05], [-10.18, -5.42, 43.78], [-10.18, -5.43, 40.99], [-5.53, -9.45, 39.72], [-10.18, -5.43, 36.58], [-5.54, -9.45, 35.31], [-5.53, -9.47, 32.49], [-10.12, -5.38, 31.27], [-6.69, -3.42, 53.53], [-9.02, -3.42, 52.26], [-9.02, -3.42, 49.46], [-6.69, -3.42, 48.19], [-9.01, -3.41, 45.05], [-6.69, -3.41, 43.78], [-6.69, -3.42, 40.99], [-9.01, -3.41, 39.72], [-6.7, -3.42, 36.58], [-9.01, -3.41, 35.32], [-9.0, -3.36, 32.52], [-6.67, -3.41, 31.19], [-3.21, -1.41, 53.53], [-5.53, -1.41, 52.26], [-5.53, -1.4, 49.46], [-3.21, -1.4, 48.19], [-5.53, -1.4, 45.05], [-3.21, -1.4, 43.78], [-3.21, -1.4, 40.99], [-5.53, -1.4, 39.72], [-3.21, -1.41, 36.58], [-5.52, -1.42, 35.35], [-5.45, -1.51, 32.59], [-3.18, -1.42, 31.18], [-6.69, -11.46, 53.53], [-2.05, 0.6, 52.26], [-2.05, 0.61, 49.46], [-6.69, -11.46, 48.19], [-2.05, 0.61, 45.05], [-6.69, -11.46, 43.78], [-6.69, -11.46, 40.99], [-2.05, 0.61, 39.72], [-6.7, -11.46, 36.58], [-2.06, 0.6, 35.33], [-2.08, 0.62, 32.52], [-6.75, -11.49, 31.24], [-6.69, 0.6, 53.53], [-2.05, -3.42, 52.26], [-2.05, -3.42, 49.46], [-6.69, 0.61, 48.19], [-2.05, -3.41, 45.05], [-6.69, 0.61, 43.78], [-6.69, 0.61, 40.99], [-2.05, -3.41, 39.72], [-6.7, 0.6, 36.58], [-2.06, -3.41, 35.35], [-2.06, -3.39, 32.59], [-6.66, 0.5, 31.44], [-10.18, -9.45, 53.53], [-5.53, 2.61, 52.26], [-5.53, 2.62, 49.46], [-10.18, -9.45, 48.19], [-5.53, 2.62, 45.05], [-10.18, -9.45, 43.78], [-10.18, -9.45, 40.99], [-5.53, 2.62, 39.72], [-10.18, -9.45, 36.58], [-5.53, 2.63, 35.33], [-5.53, 2.62, 32.53], [-10.19, -9.46, 31.17]], "relaxed_positions_A": [[-6.9, -6.74, 6.95], [-6.85, -4.09, 8.67], [-2.43, -3.96, 8.82], [-9.3, -5.36, 10.38], [-4.64, -5.37, 10.5], [-9.25, -2.71, 12.1], [-7.01, -6.68, 12.13], [-11.61, -4.02, 14.2], [-6.97, -4.02, 14.2], [-4.64, -5.36, 16.23], [-6.97, -1.34, 16.23], [-6.97, -6.7, 17.92], [-9.29, -2.68, 17.92], [-6.97, -4.02, 19.6], [-11.61, -4.02, 19.6], [-9.29, -5.36, 21.64], [-4.64, -5.36, 21.64], [-9.25, -2.71, 23.69], [-4.68, -2.69, 23.67], [-4.64, -8.05, 25.35], [-6.92, -4.05, 25.41], [-4.55, -5.43, 27.05], [-9.34, -5.38, 27.1], [-9.22, -2.77, 28.66], [-4.58, -2.72, 6.95], [-4.53, -0.07, 8.67], [-0.1, 0.06, 8.82], [-6.98, -1.34, 10.38], [-2.32, -1.35, 10.5], [-6.92, 1.31, 12.1], [-4.69, -2.66, 12.13], [-9.29, 0.0, 14.2], [-4.64, 0.0, 14.2], [-2.32, -1.34, 16.23], [-4.64, 2.68, 16.23], [-4.64, -2.68, 17.92], [-6.97, 1.34, 17.92], [-4.64, 0.0, 19.6], [-9.29, 0.0, 19.6], [-6.97, -1.34, 21.64], [-2.32, -1.34, 21.64], [-6.97, 1.33, 23.65], [-2.34, 1.36, 23.64], [-2.35, -4.02, 25.33], [-4.65, -0.0, 25.33], [-2.3, -1.34, 26.95], [-7.03, -1.27, 27.09], [-7.04, 1.5, 28.54], [-2.25, 1.3, 6.95], [-9.18, -8.11, 8.67], [-4.75, -7.99, 8.82], [-4.66, 2.68, 10.38], [-6.96, -9.39, 10.5], [-11.57, -6.73, 12.1], [-2.37, 1.36, 12.13], [-13.93, -8.04, 14.2], [-9.29, -8.04, 14.2], [-6.97, -9.39, 16.23], [-9.29, -5.36, 16.23], [-9.29, -10.73, 17.92], [-11.61, -6.7, 17.92], [-9.29, -8.04, 19.6], [-13.93, -8.04, 19.6], [-11.61, -9.39, 21.64], [-6.97, -9.39, 21.64], [-11.58, -6.71, 23.65], [-6.96, -6.69, 23.69], [-6.99, -12.04, 25.28], [-9.25, -8.07, 25.35], [-6.89, -9.44, 27.0], [-11.67, -9.34, 27.03], [-11.64, -6.75, 28.68], [-6.7, -7.44, 53.61], [-9.02, -7.44, 52.34], [-9.02, -7.44, 49.54], [-6.7, -7.44, 48.27], [-9.02, -7.44, 45.13], [-6.7, -7.44, 43.86], [-6.7, -7.44, 41.07], [-9.02, -7.44, 39.8], [-6.7, -7.44, 36.66], [-9.02, -7.45, 35.39], [-9.02, -7.44, 32.58], [-6.7, -7.44, 31.28], [-3.22, -5.43, 53.61], [-5.54, -5.43, 52.34], [-5.54, -5.43, 49.54], [-3.22, -5.43, 48.27], [-5.54, -5.43, 45.13], [-3.22, -5.43, 43.86], [-3.21, -5.43, 41.07], [-5.54, -5.43, 39.8], [-3.22, -5.43, 36.66], [-5.55, -5.43, 35.41], [-5.59, -5.43, 32.64], [-3.27, -5.37, 31.41], [-10.18, -5.43, 53.61], [-5.54, -9.45, 52.34], [-5.54, -9.45, 49.54], [-10.18, -5.43, 48.27], [-5.54, -9.45, 45.13], [-10.18, -5.43, 43.86], [-10.18, -5.43, 41.07], [-5.54, -9.45, 39.8], [-10.19, -5.43, 36.66], [-5.54, -9.45, 35.37], [-5.54, -9.47, 32.56], [-10.15, -5.39, 31.35], [-6.7, -3.42, 53.61], [-9.02, -3.42, 52.34], [-9.02, -3.42, 49.54], [-6.7, -3.42, 48.27], [-9.02, -3.42, 45.13], [-6.7, -3.42, 43.86], [-6.7, -3.42, 41.07], [-9.02, -3.42, 39.8], [-6.7, -3.42, 36.66], [-9.02, -3.41, 35.38], [-9.02, -3.37, 32.59], [-6.69, -3.42, 31.31], [-3.22, -1.41, 53.61], [-5.54, -1.41, 52.34], [-5.54, -1.41, 49.54], [-3.22, -1.41, 48.27], [-5.54, -1.4, 45.13], [-3.22, -1.4, 43.86], [-3.21, -1.41, 41.07], [-5.54, -1.41, 39.8], [-3.22, -1.41, 36.66], [-5.53, -1.42, 35.43], [-5.49, -1.49, 32.67], [-3.21, -1.41, 31.31], [-6.7, -11.47, 53.61], [-2.06, 0.6, 52.34], [-2.06, 0.6, 49.54], [-6.7, -11.46, 48.27], [-2.05, 0.61, 45.13], [-6.7, -11.46, 43.86], [-6.7, -11.46, 41.07], [-2.05, 0.61, 39.8], [-6.7, -11.47, 36.66], [-2.06, 0.6, 35.4], [-2.08, 0.62, 32.61], [-6.75, -11.48, 31.33], [-6.7, 0.6, 53.61], [-2.06, -3.42, 52.34], [-2.06, -3.42, 49.54], [-6.7, 0.6, 48.27], [-2.05, -3.42, 45.13], [-6.7, 0.61, 43.86], [-6.7, 0.6, 41.07], [-2.05, -3.42, 39.8], [-6.7, 0.6, 36.66], [-2.06, -3.41, 35.42], [-2.07, -3.4, 32.66], [-6.68, 0.51, 31.5], [-10.18, -9.46, 53.61], [-5.54, 2.61, 52.34], [-5.54, 2.62, 49.54], [-10.18, -9.45, 48.27], [-5.54, 2.62, 45.13], [-10.18, -9.45, 43.86], [-10.18, -9.45, 41.07], [-5.54, 2.62, 39.8], [-10.19, -9.45, 36.66], [-5.54, 2.62, 35.39], [-5.55, 2.62, 32.61], [-10.2, -9.45, 31.3]], "largest_force_eV_per_A": 0.031}, "notes_on_the_results": {"warnings": ["Ba₂PCl's bare levels, and so the dipole, are those of its partly filled plane, and may be far from a real surface's. So may the line-up, where the crystals hardly bond.", "In r²SCAN's narrower gaps the two crystals' bands overlap, so charge that passes between them may make the offsets too small."]}, "run_times": ["structure search with the learned potential PET-MAD and D3 (168 atoms): 223 s on 16 vCPUs (AMD EPYC).", "r²SCAN+rVV10 potentials and edges of a bulk crystal in our DFT code, 2 runs (4 to 8 atoms): 6 to 8 s each on 16 vCPUs (AMD EPYC, Intel Xeon).", "HSE06 band edges of a bulk crystal in our DFT code, 2 runs (4 to 8 atoms): 13 to 14 s each on 16 vCPUs (Intel Xeon).", "r²SCAN+rVV10 relaxation of a slab in our DFT code, 3 runs (72 to 168 atoms): 82 to 1,024 s each on 16 vCPUs (AMD EPYC, Intel Xeon).", "r²SCAN+rVV10 single point of a slab in our DFT code, 3 runs (72 to 168 atoms): 40 to 1,160 s each on 16 vCPUs (AMD EPYC, Intel Xeon)."]}